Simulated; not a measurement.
{"formula": "NiGaCr4S8", "space_group": "F-43m", "property": "surface energy and band edges", "of": {"face": "(1 0 0)", "terminations": ["Ni, with Cr2S4 at 1.20 Å beneath it as cut", "Cr2S4, with Ga at 1.22 Å beneath it as cut"]}, "method": {"name": "r²SCAN on a slab", "program": "dft"}, "notes": ["The cut breaks 8.0 Cr–S (2.43 Å) and 4.0 Ni–S (2.23 Å) bonds per nm², for the two new faces together.", "The slab's two sides differ, so its energy and stress are their means, and any pair of numbers is in the order of the terminations.", "The slab is bare and stoichiometric. A learned potential (PET-OMat) chose its cut.", "The remaining notes are on the crystal's structure and ground state.", "r²SCAN's large moments can open a gap in a chalcogenide or pnictide of Fe, Co or Ni that is really a metal, as FeSe is, though a real gap may also be over twice as wide.", "r²SCAN can choose the wrong magnetic order, or give one to a crystal that really has none."], "caution": "Some of these results are doubtful; see the notes after them.", "values": {"mean_surface_energy_J_per_m2": null, "ionisation_energy_eV": null, "electron_affinity_eV": null}, "structure": {"cell": {"a": 9.891}, "sites": [["Ni", "4a", 0, 0, 0], ["Ga", "4c", 0.25, 0.25, 0.25], ["Cr", "16e", 0.6306, 0.6306, 0.6306], ["S", "16e", 0.384, 0.384, 0.384], ["S", "16e", 0.87, 0.87, 0.87]], "relaxed_in": "r²SCAN", "starting_structure": "a guess, made by putting other elements into another crystal's structure, and relaxing or resizing it with learned potentials", "slab": {"atoms": 84, "thickness_A": 29.1, "surface_cell": {"a": 7.06, "b": 7.06, "gamma": 90.0}}}, "ground_state": {"method": "r²SCAN", "program": "dft", "energy_above_hull_meV_per_atom": 0, "magnetic_order": "antiferromagnetic"}, "notes_on_the_results": {"notes": ["As cut, the slab has an electric field inside, from a polar cut or from charge that passes between its sides, and it wasn't relaxed. Another termination of this face needn't have one. Such a field tilts a slab's levels, and makes its energy depend on its thickness. So its figures are unreliable, and none is given as a value.", "The remaining notes are on the crystal's structure and ground state.", "In its magnetic order, a distortion strains the crystal by up to 2.0% and shifts atoms by up to 0.08 Å, which is averaged out in the structure that is given."], "on_the_method": {"known_error": "None applies, since it gives no value."}}, "run_times": {"this_property": ["The learned potential PET-OMat, first guess at the structure, which DFT may not use (28 atoms): 9 s on 4 vCPUs (Intel Xeon).", "The learned potential PET-OMat, screening and relaxations of candidate slabs, 7 runs: from 8 s (at most 96 atoms) to 4.8 min (at most 96 atoms, 5 faces) on 16 vCPUs, summing to 16 min.", "r²SCAN single point, 24 runs (spin-polarised): from 15 s (28 atoms, 4×4×4 k-mesh) to 20 min (168 atoms, 9 k-points, cell with vacuum) on 16 vCPUs, summing to 86 min.", "r²SCAN single point, 4 runs (spin-polarised, cell with vacuum): from 12 min to 34 min (both of those: 140 atoms, 30 k-points) on 32 vCPUs, summing to 1.7 h.", "r²SCAN relaxation in a fixed cell, 7 runs (spin-polarised, cell with vacuum): from 83 s (56 atoms, 24 k-points, 4 steps) to 9.6 min (84 atoms, 16 k-points, 5 steps) on 16 vCPUs, summing to 28 min.", "r²SCAN relaxation in a fixed cell (140 atoms, 16 k-points, spin-polarised, cell with vacuum, 9 steps): 11 min on 32 vCPUs (AMD EPYC).", "r²SCAN single point with band energies, 3 runs (spin-polarised): from 8 s (28 atoms, 48 k-points, bands at 1 k-point) to 8.5 min (84 atoms, 40 k-points, bands at 14 k-points, cell with vacuum) on 16 vCPUs, summing to 16 min.", "r²SCAN single point with band energies (28 atoms, 3×3×3 k-mesh, bands at 1 k-point, spin-polarised): 23 s on 4 vCPUs (Intel Xeon).", "r²SCAN single point with band energies (140 atoms, 30 k-points, bands at 14 k-points, spin-polarised, cell with vacuum): 17 min on 32 vCPUs (Intel Xeon).", "HSE06 single point with band energies (28 atoms, 3×3×3 k-mesh, bands at 5 k-points, spin-polarised): 61 s on 32 vCPUs (Intel Xeon).", "HSE06 single point, 2 runs (56 atoms, 6 k-points, spin-polarised, cell with vacuum): 5.9 to 13 min each on 16 vCPUs (AMD EPYC).", "HSE06 single point (84 atoms, 6 k-points, spin-polarised, cell with vacuum): 28 min on 32 vCPUs (Intel Xeon).", "Together these used 128 vCPU-hours.", "These runs were for 6 cuts of its faces together."]}}